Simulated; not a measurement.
{"property": "segregation of a dopant, solute or vacancy to a planar fault", "host": "SiC", "host_structure": "4H", "fault": "single Shockley stacking fault (3,1) on (0 0 0 1)", "guest": "Pb on a site of Si, neutral", "series": ["Guests on sites of Si at the single Shockley stacking fault (3,1) on (0 0 0 1) in 4H-SiC"], "definition": "A segregation energy is that of the cell with the guest at a site, less that with it at the reference, 14.2 Å from the fault's middle. A negative one means that the fault binds the guest. The fault's numbers are Zhdanov's, counted towards the Si face. The record is for this charge alone, which needn't be the stable one. The perfect crystal has two unlike sites, and the reference is the lower, which is hexagonal. Far from the fault the cubic one lies 0.092 eV higher in r²SCAN, and that much of such a site's energy isn't the fault's doing.", "method": "r²SCAN in VASP 6.6.1, with plane waves and PAW, in a fixed periodic cell of 288 sites, in which the faults lie 30 Å apart and the guest 10.7 Å from its images. The learned potential PET-MAD, which knows no charge, relaxed 24 starts, with the guest or its neighbours pushed off each site. r²SCAN relaxed every atom, from each ideal site, shaken and without symmetry. It took the PAW files C, Si and Pb_d, and our own optimiser moved the atoms. Any Bader charges are critic2's, on VASP's grid, and any moments are within the PAW spheres. The plane waves had a cutoff of 500 eV, with Gaussian smearing of 0.01 eV, and energies are taken to zero width. The k-mesh was 2×2×1, shifted off Γ. Each final structure was run with and without spin, unless it had closed shells and a gap of over 0.4 eV, and the lower state kept. HSE06 and PBEsol repeated the main sites as single points on r²SCAN's structures, at 500 and 500 eV. The structures were scaled by 1.001 for PBEsol, which brings the pure host to that functional's own volume. HSE06 began from r²SCAN's spin, at the one k-point (¼, ¼, ¼) and with a coarser grid for the orbitals, and its energies add r²SCAN's change from those to its own mesh and grid. There is no spin–orbit coupling, and no vibration or temperature. Neighbours are listed out to 2.30 Å, or to 1.22 times the nearest one's distance if that is more. The clean fault's and the perfect crystal's values are from smaller cells, with their own meshes and cutoffs.", "known_errors": "No segregation energy has been checked against a measurement. Wider or longer cells moved ten guests' energies by 0.003 eV (3%) on average, and at most by 0.019. A search with about three times the starts, and harder shakes, changed one of 32 cases drawn at random by over 0.01 eV: an interstitial H, by 0.08. None of those guests had a lone pair. Any checks and tests that are quoted were made in another program, our DFT code, on like cells. On 33 cases in semiconductors, the two programs' segregation energies differed on average by 0.005 eV (2%) in r²SCAN and 0.004 (2%) in HSE06, and at most by 0.04 of 1.5 eV.", "segregation_energy_on_the_site_nearest_the_fault's_middle_eV": {"r2SCAN": 0.056, "HSE06": 0.05, "PBEsol": 0.048}, "agreement": "The methods agree on the sign. They span 0.008, or 16% of their mean size.", "lowest_site_near_the_fault": {"height_ang": 1.57, "segregation_energy_eV": {"r2SCAN": 0.001, "HSE06": 0.001, "PBEsol": -0.001}}, "sites": [{"height_ang": -0.95, "segregation_energy_eV": {"r2SCAN": 0.056, "HSE06": 0.05, "PBEsol": 0.048}, "r2SCAN": {"without_the_guest": {"stacking": "cubic", "neighbours_ang": "3 C at 1.883, 1 C at 1.888"}, "neighbours_ang": "3 C at 2.146, 1 C at 2.155", "move_off_the_site_ang": 0.0, "bader_charge_e": 1.1, "gap_on_a_mesh_that_misses_the_band_edges_eV": 2.79}}, {"height_ang": 1.57, "segregation_energy_eV": {"r2SCAN": 0.001, "HSE06": 0.001, "PBEsol": -0.001}, "r2SCAN": {"without_the_guest": {"stacking": "hexagonal", "neighbours_ang": "3 C at 1.884, 1 C at 1.893"}, "neighbours_ang": "3 C at 2.148, 1 C at 2.156", "move_off_the_site_ang": 0.0, "bader_charge_e": 1.1, "gap_on_a_mesh_that_misses_the_band_edges_eV": 2.77}}, {"height_ang": -3.47, "segregation_energy_eV": {"r2SCAN": 0.084}, "r2SCAN": {"without_the_guest": {"stacking": "cubic", "neighbours_ang": "3 C at 1.882, 1 C at 1.888"}, "neighbours_ang": "4 C at 2.150", "move_off_the_site_ang": 0.02, "bader_charge_e": 1.1, "gap_on_a_mesh_that_misses_the_band_edges_eV": 2.71}}, {"height_ang": 4.09, "segregation_energy_eV": {"r2SCAN": 0.028}, "r2SCAN": {"without_the_guest": {"stacking": "hexagonal", "neighbours_ang": "3 C at 1.884, 1 C at 1.893"}, "neighbours_ang": "4 C at 2.152", "move_off_the_site_ang": 0.03, "bader_charge_e": 1.1, "gap_on_a_mesh_that_misses_the_band_edges_eV": 2.71}}, {"height_ang": -13.54, "segregation_energy_eV": {"r2SCAN": 0.092}, "r2SCAN": {"without_the_guest": {"stacking": "cubic", "neighbours_ang": "3 C at 1.882, 1 C at 1.888"}, "neighbours_ang": "4 C at 2.150", "move_off_the_site_ang": 0.02, "bader_charge_e": 1.1, "gap_on_a_mesh_that_misses_the_band_edges_eV": 2.69}}, {"height_ang": 14.16, "role": "the reference", "stands_at_eV": 0.0, "r2SCAN": {"without_the_guest": {"stacking": "hexagonal", "neighbours_ang": "3 C at 1.885, 1 C at 1.894"}, "neighbours_ang": "3 C at 2.149, 1 C at 2.157", "move_off_the_site_ang": 0.0, "bader_charge_e": 1.1, "gap_on_a_mesh_that_misses_the_band_edges_eV": 2.69}}], "relaxation_volume_at_the_reference_from_the_cell's_pressure_r2SCAN_ang3": 12.4, "clean_fault_r2SCAN": {"energy_mJ_per_m2": 15.1, "expansion_along_the_normal_ang": 0.001, "volume_for_each_site_ang3": 10.32}, "perfect_crystal_r2SCAN": {"space_group": "P6_3mc (186)", "unstrained_cell_to_which_the_indices_refer": {"a_ang": 3.076, "b_ang": 3.076, "c_ang": 10.071, "alpha": 90.0, "beta": 90.0, "gamma": 120.0}, "bulk_modulus_at_fixed_shape_and_sites_GPa": 228, "unstrained_gap_on_its_own_denser_mesh_eV": 2.61}, "structures_r2SCAN": {"about": "The atoms are those nearest the guest, in Å from it, with z along the fault's normal.", "cell_ang": [[9.228, -5.328, 0.0], [0.0, 10.655, 0.0], [-1.538, -0.888, 30.214]], "at_a_height_of_-0.95_ang": ["Pb 0.000 0.000 0.000", "C -1.751 -1.012 -0.719", "C 0.001 2.022 -0.719", "C 1.751 -1.011 -0.718", "C 0.001 0.000 2.155", "Si -3.131 -0.014 -0.008", "Si 1.556 2.719 -0.007", "Si -1.576 -2.707 -0.007", "Si 1.578 -2.706 -0.007", "Si -1.554 2.719 -0.007", "Si 3.133 -0.014 -0.007", "Si -1.577 -0.911 -2.563", "Si 0.000 1.820 -2.563", "Si 1.577 -0.911 -2.562", "Si -1.558 0.900 2.580", "Si 0.001 -1.800 2.580", "Si 1.560 0.900 2.580"], "at_the_reference": ["Pb 0.000 0.000 0.000", "C 1.750 1.010 -0.730", "C 0.001 -2.021 -0.730", "C -1.750 1.011 -0.730", "C 0.001 0.000 2.157", "Si -1.550 -2.721 -0.014", "Si -3.131 0.018 -0.014", "Si 1.582 2.703 -0.014", "Si 3.132 0.018 -0.014", "Si 1.551 -2.721 -0.014", "Si -1.581 2.703 -0.014", "Si 0.001 -1.802 2.578", "Si -1.560 0.901 2.578", "Si 1.562 0.901 2.578", "Si 1.575 0.910 -2.574", "Si 0.000 -1.819 -2.574", "Si -1.576 0.910 -2.573"]}, "run_times": ["r²SCAN relaxation of the perfect crystal, in VASP (8 atoms): 614 s on 16 vCPUs (AMD EPYC).", "r²SCAN relaxation of a fault, with single points of it and of the perfect crystal, in VASP (24 atoms): 473 s on 32 vCPUs (AMD EPYC).", "a search of a guest's sites and forms on the learned potential PET-MAD (288 atoms): 195 s on 16 vCPUs (AMD EPYC).", "r²SCAN runs of the wide cell without a guest, in VASP, 2 runs (288 atoms): 984 to 6,084 s each on 32 vCPUs (AMD EPYC).", "r²SCAN relaxation and single point of a guest at one site, in VASP, 6 runs (288 atoms): 3,232 to 6,412 s each on 32 vCPUs (AMD EPYC, Intel Xeon).", "HSE06 single points on r²SCAN's structures, in VASP, 3 runs (288 atoms): 2,805 to 4,315 s each on 32 vCPUs (AMD EPYC).", "PBEsol search for the perfect crystal's volume, in VASP (8 atoms): 41 s on 16 vCPUs (AMD EPYC).", "PBEsol single points on r²SCAN's structures, in VASP, 3 runs (288 atoms): 414 to 563 s each on 32 vCPUs (AMD EPYC, Intel Xeon)."]}